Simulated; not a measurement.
{"formula": "InNb4Te8", "space_group": "Imm2", "property": "orbital make-up of the electronic states", "method": {"name": "r²SCAN+rVV10, with Löwdin's projections of the states", "program": "our DFT code", "known_error": "In our tests on 61 crystals, our DFT code and VASP agreed within 0.05 eV on a centre and 1 point on a share nine times in ten, but another choice of orbitals often changes a share by 10 to 60% of itself, and typically moves a centre by 0.1 eV, or by 0.3 for an early metal's d and 0.7 for a metal's p."}, "notes": ["Our DFT code projects the states on free atoms' orbitals, made orthogonal by Löwdin's method, and our own script averages over energy, so counts and shares are approximate.", "A shell's centre is the mean energy of the middle 80% of its filled states, over all its element's atoms, and its marks are the means around their 10% and 90% points. Its count includes its share of the bonds, so a formally empty shell has one too.", "Energies are from the valence-band top, and states are counted down to −17 eV. A shell may have gaps between its marks, so its centre is a mean and needn't be a level. Weight in a distant band can pull a mark far out, and the centre too.", "The shares of the highest filled and the lowest empty state are means over any states that are degenerate with them. Those within 0.3 eV can differ, since a flatter band nearby can outweigh that state.", "The rest of the states lies in shells that aren't named, such as most elements' outer s, or in no orbital, as between the atoms. Most metals' empty p shells aren't projected on, so their neighbours' counts and shares take in part of that weight.", "These states are calculated without spin–orbit coupling, which would split In 5p and Te 5p.", "The remaining notes are on the crystal's structure and ground state.", "r²SCAN+rVV10 can choose the wrong magnetic order, or give one to a crystal that really has none."], "caution": "The crystal's structure or ground state is in some doubt; see the notes after the results.", "values": {"filled_shells": {"In 5s": {"electrons_per_atom": 1.1, "centre_eV": -6.28, "lower_mark_eV": -11.6, "upper_mark_eV": -2.6}, "In 5p": {"electrons_per_atom": 1.8, "centre_eV": null, "lower_mark_eV": null, "upper_mark_eV": -0.9}, "Nb 4d": {"electrons_per_atom": 4.2, "centre_eV": -2.05, "lower_mark_eV": -6.0, "upper_mark_eV": -0.3}, "Te 5s": {"electrons_per_atom": 1.7, "centre_eV": -11.17, "lower_mark_eV": -12.1, "upper_mark_eV": -7.9}, "Te 5p": {"electrons_per_atom": 4.2, "centre_eV": -2.8, "lower_mark_eV": -4.8, "upper_mark_eV": -1.0}}, "shares_within_0.3_eV_of_the_valence_band_top_percent": {"Nb 4d": 79, "Te 5p": 17, "Te 5s": 1, "In 5p": 1, "the rest": 2}, "shares_within_0.3_eV_of_the_conduction_band_bottom_percent": {"Nb 4d": 81, "Te 5p": 12, "In 5p": 2, "Te 5s": 1, "the rest": 4}, "shares_of_the_highest_filled_state_percent": {"Nb 4d": 74, "Te 5p": 22, "Te 5s": 2, "In 5p": 1, "the rest": 2}, "shares_of_the_lowest_empty_state_percent": {"Nb 4d": 78, "Te 5p": 10, "In 5p": 5, "Te 5s": 1, "the rest": 6}, "other_spins_edge_below_the_valence_band_top_eV": 0.12, "other_spins_edge_above_the_conduction_band_bottom_eV": 0.12, "top_and_bottom_have_opposite_spins": false}, "structure": {"cell": {"a": 7.908, "b": 8.123, "c": 11.311}, "sites": [["In", "2a", 0, 0, 0], ["Nb", "4c", 0.1903, 0, 0.4118], ["Nb", "4d", 0, 0.2103, 0.6073], ["Te", "4c", 0.2638, 0, 0.6485], ["Te", "4c", 0.2754, 0, 0.1502], ["Te", "4d", 0, 0.2753, 0.3727], ["Te", "4d", 0, 0.2856, 0.8697]], "relaxed_in": "r²SCAN+rVV10", "starting_structure": "a guess, made by putting other elements into another crystal's structure, and relaxing or resizing it with learned potentials"}, "ground_state": {"method": "r²SCAN+rVV10", "program": "our DFT code", "energy_above_hull_meV_per_atom": 0, "magnetic_order": "ferromagnetic"}, "notes_on_the_results": {"notes": ["Part of In 5p lies far down, among the s bands, which pull its lower mark down to −11.3 eV, and can pull its centre too, which comes out at −4.88 eV, so neither is given as a value.", "The remaining notes are on the crystal's structure and ground state.", "The crystal's relaxation began in space group F-43m with 13 atoms in the primitive cell, and didn't keep that symmetry.", "Calculated moments can open a gap as narrow as this crystal's in one that is really a metal, as r²SCAN's do in TaSe₂, though a real gap may also be wider."]}, "run_times": {"this_property": ["Our DFT code, r²SCAN+rVV10 single point with density of states (13 atoms, 5×5×5 k-mesh, 10×10×10 k-mesh for the density of states, spin-polarised): 4.9 min on 16 vCPUs (AMD EPYC)."]}}